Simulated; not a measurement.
{"formula": "Ba5As3H", "space_group": "P6_3/mcm", "property": "orbital make-up of the electronic states", "method": {"name": "r²SCAN+rVV10, with Löwdin's projections of the states", "program": "our DFT code", "known_error": "In our tests on 61 crystals, our DFT code and VASP agreed within 0.05 eV on a centre and 1 point on a share nine times in ten, but another choice of orbitals often changes a share by 10 to 60% of itself, and typically moves a centre by 0.1 eV, or by 0.3 for an early metal's d and 0.7 for a metal's p."}, "notes": ["Our DFT code projects the states on free atoms' orbitals, made orthogonal by Löwdin's method, and our own script averages over energy, so counts and shares are approximate.", "A shell's centre is the mean energy of the middle 80% of its filled states, over all its element's atoms, and its marks are the means around their 10% and 90% points. Its count includes its share of the bonds, so a formally empty shell has one too.", "Energies are from the valence-band top, and states are counted down to −12 eV, or −17 for Ba 5p, As 4s and As 4p. A shell may have gaps between its marks, so its centre is a mean and needn't be a level. Weight in a distant band can pull a mark far out, and the centre too.", "The shares of the highest filled and the lowest empty state are means over any states that are degenerate with them. Those within 0.3 eV can differ, since a flatter band nearby can outweigh that state.", "The rest of the states lies in shells that aren't named, such as most elements' outer s, or in no orbital, as between the atoms. Most metals' empty p shells aren't projected on, so their neighbours' counts and shares take in part of that weight.", "The empty d shell of Ba is projected on for the shares, and not for the counts.", "The d shell of Ba is wide enough to take in part of the neighbours' states, so its weight in the filled states can be too high.", "These states are calculated without spin–orbit coupling, which would split Ba 5p."], "caution": "The crystal's structure or ground state is in some doubt; see the notes after the results.", "values": {"filled_shells": {"Ba 5p": {"electrons_per_atom": 6.0, "centre_eV": -13.69, "lower_mark_eV": -14.2, "upper_mark_eV": -13.3}, "As 4s": {"electrons_per_atom": 1.8, "centre_eV": -9.3, "lower_mark_eV": -10.2, "upper_mark_eV": -9.1}, "As 4p": {"electrons_per_atom": 4.9, "centre_eV": -1.37, "lower_mark_eV": -2.1, "upper_mark_eV": -0.7}, "H 1s": {"electrons_per_atom": 1.6, "centre_eV": -3.37, "lower_mark_eV": -3.6, "upper_mark_eV": -2.5}}, "shares_within_0.3_eV_of_the_valence_band_top_percent": {"As 4p": 78, "Ba 5d": 17, "the rest": 4}, "shares_within_0.3_eV_of_the_conduction_band_bottom_percent": {"Ba 5d": 85, "As 4p": 7, "As 4s": 1, "the rest": 6}, "shares_of_the_highest_filled_state_percent": {"As 4p": 90, "Ba 5d": 7, "the rest": 4}, "shares_of_the_lowest_empty_state_percent": {"Ba 5d": 90, "As 4p": 3, "H 1s": 1, "As 4s": 1, "the rest": 5}}, "structure": {"cell": {"a": 9.435, "c": 7.482}, "sites": [["Ba", "4d", "1/3", "2/3", 0], ["Ba", "6g", 0.2504, 0, 0.25], ["As", "6g", 0.6065, 0, 0.25], ["H", "2b", 0, 0, 0]], "relaxed_in": "r²SCAN+rVV10", "starting_structure": "a guess, made by putting other elements into another crystal's structure, and relaxing or resizing it with learned potentials"}, "ground_state": {"method": "r²SCAN+rVV10", "program": "our DFT code", "energy_above_hull_meV_per_atom": 0, "magnetic_order": "none"}, "notes_on_the_results": {"notes": ["The highest energy at which Ba 5p holds most of the states is −13.18 eV, and the next band begins 3.35 eV above that.", "The remaining notes are on the crystal's structure and ground state.", "At its size, the gap in r²SCAN+rVV10 is typically 20 to 40% too narrow, by our tests, and can be under half the real one."]}, "run_times": {"this_property": ["Our DFT code, r²SCAN+rVV10 single point with density of states, 2 runs (18 atoms, 4×4×4 k-mesh, 392-point k-mesh for the density of states): 28 to 44 s each on 16 vCPUs.", "Of these, the runs added for the analysis of the shells (methods run: r²SCAN+rVV10) used 12 vCPU-minutes.", "Of these, the runs added for the analysis of the band edges (methods run: r²SCAN+rVV10) used 7.5 vCPU-minutes.", "A calculation may also rest on runs that weren't added for it."]}}